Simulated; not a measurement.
{"title": "P dissolved in TiAl, between its sites and at its vacancies", "series": ["Light impurities in TiAl, at Al vacancies", "Light impurities in TiAl, at Ti vacancies", "Light impurities in TiAl, between the sites", "P in intermetallic compounds, at vacancies", "P in intermetallic compounds, between the sites"], "method": "Plane-wave PAW DFT in VASP 6.6.1, in a neutral periodic cell of the ideal crystal, of fixed size, with no spin–orbit coupling. The supercells have no spin, though PBEsol tested the guest's main structures for a moment. The learned potentials PET-MAD-S 1.6 and PET-OMat-S 1.0 proposed structures and shaped the optimiser's steps, and give none of the values. r²SCAN relaxed them with quicker settings: a coarse 2×2×2 k-mesh, a smearing of 0.2 eV, a cutoff of 400 eV, and softer PAW datasets, some with fewer semicore shells. Those also gave the guest's force constants, by central differences with the host held still. Its final energies are single points at 500 eV, with the recommended or harder datasets, on a 5×5×4 mesh in the coarse mesh's density (Harris's energy), extrapolated from a smearing of 0.1 eV to none. For those each structure was given any symmetry that it had within 0.1 Å, and stretched to those datasets' lattice, which was relaxed at 800 eV. r²SCAN+rVV10, PBEsol and RPBE gave single points at those structures on the coarse mesh, stretched to each one's own lattice (for r²SCAN+rVV10 only to first order, by the pressure), and take r²SCAN's correction for the mesh and its force constants. Each relaxed its own gases and elements.", "search": "Each potential relaxed the guest from starts all over the crystal and within 2.8 Å of each vacancy, and shook the lowest forms. Forms with a neighbour of another element in the vacancy, and the guest at that neighbour's site, were also sought. r²SCAN screened the unlike low ones by single points, and relaxed the likeliest. A lower form can be missed, and the guest meets no other defect or guest. Twenty random cases were searched again, harder and from another seed but with the same potentials. They gave no lower interstitial, and one trap that was 0.04 eV lower. ", "definitions": "A solution energy is that of putting one guest atom in the crystal, in the lowest form found, and is positive where that costs energy. It's static unless it has the zero-point energies, of the guest and the gas alone. At a vacancy the guest may take the empty site or lie beside it, and the removed atom joins its own pure element (face-centred cubic Al; hexagonal close-packed Ti), so those energies are lower in a crystal that is poor in that element, and the sites are not for one equilibrium. A binding energy is that gained when an interstitial guest meets a vacancy that is already there. A solubility is the guests per host atom in equilibrium with 1 bar of each named gas, for an ideal gas and guests that don't meet. Above about −2 it only says how far the guest's activity must fall for the solution to be dilute, and any compound that the guest forms with the host would cap it. Values at a temperature count the guest's own harmonic vibrations and its equivalent places, but not the host's vibrations, expansion, melting or changes of phase, which can be worth a decade or two. A relaxation volume is the defect's swelling of the crystal at a fixed shape: the rise in the cell's pressure times its volume, over the bulk modulus for an even scaling of the perfect crystal. A free crystal's can differ much where the crystal is anisotropic or its atoms shift under pressure, and a small one even in sign. The strain energy is roughly what the even swelling would release, and hasn't been taken off.", "known_errors": "We found no sound measurement for this sort of guest and host, so these values are unchecked. In tests, a still finer mesh moved solution and binding energies by up to 0.07 eV (6%) in eight cases, harder datasets at 600 eV by up to 0.04 eV (1%) in six, and a self-consistent density moved five solution energies by up to 0.03 eV (1%). Seventeen metals' vacancies were within 3% of a second program's. The fine mesh's own correction can be 0.6 eV (20 to 60%), so the other methods, which borrow it, aren't wholly independent. The cell's size wasn't tested. Relaxation volumes come from the coarse mesh, and were up to 12% off for five interstitials, and probably about 20% for copper's vacancy, though one doubtful test gave 50%.", "doubts": ["In tests with spin in another program, r²SCAN gave this crystal moments, alone or around a vacancy, which are probably an error of that functional. These runs leave them out."], "host": {"name": "TiAl", "structure": "CuAu type", "space_group": "P4/mmm (123)", "r²SCAN lattice constants, Å": [2.812, 2.812, 4.065], "r²SCAN bulk modulus, under a uniform stretch with no relaxation, GPa": 121, "supercell": "96 sites, about 11 Å or more from their images", "formation energy, eV per atom": {"r²SCAN": -0.45, "r²SCAN+rVV10": -0.45, "PBEsol": -0.41, "RPBE": -0.4}, "r²SCAN mean Bader charges, e": {"Ti": 0.76, "Al": -0.76}}, "forms": {"as an interstitial": {"solution energy, eV": {"from P₂ gas": {"static": {"r²SCAN": -0.03, "r²SCAN+rVV10": -0.18, "PBEsol": -0.45, "RPBE": 0.17}, "with zero-point energies": {"r²SCAN": 0.03, "r²SCAN+rVV10": -0.13, "PBEsol": -0.39, "RPBE": 0.23}}, "from PH₃, leaving H₂": {"static": {"r²SCAN": 0.95, "r²SCAN+rVV10": 0.79, "PBEsol": 0.62, "RPBE": 0.97}, "with zero-point energies": {"r²SCAN": 0.79, "r²SCAN+rVV10": 0.64, "PBEsol": 0.47, "RPBE": 0.83}}}, "agreement": "r²SCAN, r²SCAN+rVV10, PBEsol and RPBE put the static solution energy from P₂ gas from -0.45 to 0.17 eV, and differ on its sign.", "log₁₀ of the solubility in this form": {"under P₂": {"100 °C": {"r²SCAN": -5.5, "r²SCAN+rVV10": -3.4, "PBEsol": 0.2, "RPBE": -8.2}, "400 °C": {"r²SCAN": -5.5, "r²SCAN+rVV10": -4.3, "PBEsol": -2.3, "RPBE": -6.9}, "800 °C": {"r²SCAN": -5.4, "r²SCAN+rVV10": -4.6, "PBEsol": -3.4, "RPBE": -6.3}}, "under PH₃ and H₂": {"100 °C": {"r²SCAN": -11.9, "r²SCAN+rVV10": -9.8, "PBEsol": -7.5, "RPBE": -12.4}, "400 °C": {"r²SCAN": -6.5, "r²SCAN+rVV10": -5.4, "PBEsol": -4.1, "RPBE": -6.8}, "800 °C": {"r²SCAN": -3.9, "r²SCAN+rVV10": -3.2, "PBEsol": -2.4, "RPBE": -4.1}}}, "r²SCAN's lowest form": {"form": "The guest lies 1.99 Å from the nearest site, which is one of Ti.", "guest's nearest atoms' distances, Å": {"Ti": [2.26, 2.26, 2.26, 2.26], "Al": [2.28, 2.28]}, "guest's Bader charge, e": -2.41, "guest's Bader volume, Å³": 21.6, "quanta of the guest's vibrations, meV": [49, 59, 59], "relaxation volume, Å³": 22.0, "strain energy of the fixed cell, eV": 0.12, "atoms around the guest (x y z from it, Å)": "Ti -1.60 -1.60 0.00; Ti -1.60 1.60 0.00; Ti 1.60 -1.60 0.00; Ti 1.60 1.60 0.00; Al 0.00 0.00 2.28; Al 0.00 0.00 -2.28; Al -2.85 0.00 2.04; Al 2.85 0.00 2.04"}}, "at the Al vacancy": {"lone vacancy's formation energy, eV": {"r²SCAN": 3.06, "r²SCAN+rVV10": 3.13, "PBEsol": 2.88, "RPBE": 2.72}, "solution energy, with the making of the vacancy, eV": {"from P₂ gas": {"static": {"r²SCAN": -1.47, "r²SCAN+rVV10": -1.68, "PBEsol": -1.86, "RPBE": -1.05}, "with zero-point energies": {"r²SCAN": -1.46, "r²SCAN+rVV10": -1.67, "PBEsol": -1.85, "RPBE": -1.04}}, "from PH₃, leaving H₂": {"static": {"r²SCAN": -0.49, "r²SCAN+rVV10": -0.7, "PBEsol": -0.79, "RPBE": -0.24}, "with zero-point energies": {"r²SCAN": -0.7, "r²SCAN+rVV10": -0.91, "PBEsol": -0.99, "RPBE": -0.44}}}, "binding energy, eV": {"static": {"r²SCAN": 4.5, "r²SCAN+rVV10": 4.63, "PBEsol": 4.29, "RPBE": 3.93}, "with zero-point energies": {"r²SCAN": 4.55, "r²SCAN+rVV10": 4.68, "PBEsol": 4.33, "RPBE": 3.98}}, "agreement": "r²SCAN, r²SCAN+rVV10, PBEsol and RPBE put the static binding energy from 3.93 to 4.63 eV, a spread of 16% of r²SCAN's value.", "log₁₀ of the vacancies per host atom that would trap half of the guests": {"100 °C": {"r²SCAN": -62.3, "r²SCAN+rVV10": -64.1, "PBEsol": -59.5, "RPBE": -54.7}, "400 °C": {"r²SCAN": -35.2, "r²SCAN+rVV10": -36.2, "PBEsol": -33.6, "RPBE": -31.0}, "800 °C": {"r²SCAN": -22.6, "r²SCAN+rVV10": -23.2, "PBEsol": -21.6, "RPBE": -20.0}}, "in r²SCAN": {"form": "The guest is on a site of Al, 0.0 Å from its centre.", "guest's nearest atoms' distances, Å": {"Ti": [2.77, 2.77, 2.77, 2.77, 2.77, 2.77, 2.77, 2.77], "Al": [2.87, 2.87, 2.87, 2.87]}, "guest's Bader charge, e": -1.84, "guest's Bader volume, Å³": 22.9, "quanta of the guest's vibrations, meV": [21, 21, 28], "relaxation volume, Å³": -5.6, "strain energy of the fixed cell, eV": 0.01, "atoms around the guest (x y z from it, Å)": "Ti 1.38 -1.38 -1.96; Ti 1.38 1.38 -1.96; Ti -1.38 -1.38 -1.96; Ti -1.38 1.38 -1.96; Ti 1.38 1.38 1.96; Ti 1.38 -1.38 1.96; Ti -1.38 1.38 1.96; Ti -1.38 -1.38 1.96; Al 0.00 2.87 0.00; Al 0.00 -2.87 0.00; Al -2.87 0.00 0.00; Al 2.87 0.00 0.00"}}, "at the Ti vacancy": {"lone vacancy's formation energy, eV": {"r²SCAN": 2.07, "r²SCAN+rVV10": 2.14, "PBEsol": 1.97, "RPBE": 1.8}, "solution energy, with the making of the vacancy, eV": {"from P₂ gas": {"static": {"r²SCAN": -1.32, "r²SCAN+rVV10": -1.54, "PBEsol": -1.79, "RPBE": -0.98}, "with zero-point energies": {"r²SCAN": -1.31, "r²SCAN+rVV10": -1.52, "PBEsol": -1.78, "RPBE": -0.96}}, "from PH₃, leaving H₂": {"static": {"r²SCAN": -0.35, "r²SCAN+rVV10": -0.56, "PBEsol": -0.72, "RPBE": -0.17}, "with zero-point energies": {"r²SCAN": -0.55, "r²SCAN+rVV10": -0.76, "PBEsol": -0.92, "RPBE": -0.36}}}, "binding energy, eV": {"static": {"r²SCAN": 3.37, "r²SCAN+rVV10": 3.49, "PBEsol": 3.31, "RPBE": 2.95}, "with zero-point energies": {"r²SCAN": 3.42, "r²SCAN+rVV10": 3.54, "PBEsol": 3.36, "RPBE": 2.99}}, "agreement": "r²SCAN, r²SCAN+rVV10, PBEsol and RPBE put the static binding energy from 2.95 to 3.49 eV, a spread of 16% of r²SCAN's value.", "log₁₀ of the vacancies per host atom that would trap half of the guests": {"100 °C": {"r²SCAN": -47.9, "r²SCAN+rVV10": -49.6, "PBEsol": -47.1, "RPBE": -42.2}, "400 °C": {"r²SCAN": -27.5, "r²SCAN+rVV10": -28.5, "PBEsol": -27.1, "RPBE": -24.4}, "800 °C": {"r²SCAN": -18.1, "r²SCAN+rVV10": -18.7, "PBEsol": -17.8, "RPBE": -16.1}}, "in r²SCAN": {"form": "The guest is on a site of Al, 0.15 Å from its centre. An atom of Al (3.1 Å from the guest) stands on a site of Ti.", "guest's nearest atoms' distances, Å": {"Ti": [2.68, 2.69, 2.69, 2.74, 2.74, 2.77, 2.88], "Al": [2.77, 2.77, 2.95, 2.95, 3.08]}, "guest's Bader charge, e": -1.85, "guest's Bader volume, Å³": 23.0, "quanta of the guest's vibrations, meV": [20, 25, 30], "relaxation volume, Å³": -6.3, "strain energy of the fixed cell, eV": 0.01, "atoms around the guest (x y z from it, Å)": "Ti -1.32 1.32 1.92; Ti 1.46 1.27 1.86; Ti -1.27 -1.46 1.86; Ti 1.45 1.16 -2.02; Ti -1.16 -1.45 -2.02; Al 0.07 2.77 -0.08; Al -2.77 -0.07 -0.08; Ti -1.32 1.32 -2.05; Ti 1.48 -1.48 1.98; Al 0.11 -2.95 -0.07; Al 2.95 -0.11 -0.07; Al 1.55 -1.55 -2.17"}}}, "run_times": ["a perfect crystal, relaxed in r²SCAN in VASP, 4 runs (1 to 2 atoms): 39 to 251 s each on 32 vCPUs (AMD EPYC).", "a perfect crystal, relaxed in PBEsol in VASP, 3 runs (1 to 2 atoms): 27 to 151 s each on 32 vCPUs (AMD EPYC, Intel Xeon).", "a perfect crystal, relaxed in RPBE in VASP, 3 runs (1 to 2 atoms): 27 to 138 s each on 32 vCPUs (AMD EPYC).", "a perfect crystal, relaxed in r²SCAN+rVV10 in VASP, 3 runs (1 to 2 atoms): 52 to 262 s each on 32 vCPUs (AMD EPYC).", "a reference gas, relaxed in r²SCAN in VASP, with its vibrations, 3 runs (2 to 4 atoms): 186 to 377 s each on 16 vCPUs (AMD EPYC).", "a reference gas, relaxed in PBEsol in VASP, with its vibrations, 3 runs (2 to 4 atoms): 65 to 195 s each on 16 vCPUs (AMD EPYC, Intel Xeon).", "a reference gas, relaxed in RPBE in VASP, with its vibrations, 3 runs (2 to 4 atoms): 90 to 153 s each on 16 vCPUs (AMD EPYC).", "a reference gas, relaxed in r²SCAN+rVV10 in VASP, with its vibrations, 3 runs (2 to 4 atoms): 446 to 859 s each on 16 vCPUs (AMD EPYC).", "single points in r²SCAN and r²SCAN+rVV10 in VASP, with Bader charges by critic2, and r²SCAN's levels on the fine mesh, 7 runs (95 to 97 atoms): 2,864 to 5,778 s each on 32 vCPUs (AMD EPYC, Intel Xeon).", "a PBEsol single point in VASP, on the coarse mesh, 7 runs (95 to 97 atoms): 412 to 539 s each on 16 vCPUs (AMD EPYC, Intel Xeon).", "a RPBE single point in VASP, on the coarse mesh, 7 runs (95 to 97 atoms): 531 to 709 s each on 16 vCPUs (AMD EPYC).", "a search for forms and paths with the learned potential PET-MAD-S 1.6, which only proposes structures (97 atoms): 673 s on 8 vCPUs (AMD EPYC).", "a search for forms and paths with the learned potential PET-OMat-S 1.0, which only proposes structures (97 atoms): 404 s on 8 vCPUs (AMD EPYC).", "the choice of the next runs, with any further paths from the learned potential PET-MAD-S 1.6, 3 runs: 1 to 3 s each on 4 vCPUs (AMD EPYC).", "a r²SCAN single point in VASP, to screen a proposed structure, 16 runs (95 to 97 atoms): 467 to 1,204 s each on 16 vCPUs (AMD EPYC, Intel Xeon).", "a r²SCAN relaxation in VASP, with the guest's force constants, 4 runs (96 to 97 atoms): 1,472 to 1,873 s each on 32 vCPUs (AMD EPYC, Intel Xeon).", "a r²SCAN search for a saddle in VASP, with the guest's force constants and a descent to its ends (97 atoms): 6,193 s on 32 vCPUs (Intel Xeon).", "PBEsol single points in VASP, with and without spin, 4 runs (96 to 97 atoms): 1,014 to 1,606 s each on 16 vCPUs (AMD EPYC, Intel Xeon).", "a search for single sites' forms with the learned potential PET-MAD-S 1.6, which only proposes structures, 2 runs (95 atoms): 274 to 275 s each on 4 vCPUs (AMD EPYC).", "a search for single sites' forms with the learned potential PET-OMat-S 1.0, which only proposes structures, 2 runs (95 atoms): 157 to 168 s each on 4 vCPUs (AMD EPYC).", "a r²SCAN relaxation in VASP, 3 runs (95 atoms): 1,170 to 1,237 s each on 32 vCPUs (AMD EPYC, Intel Xeon).", "a search for the guest's forms at a vacancy with the learned potential PET-MAD-S 1.6, which only proposes structures, 4 runs (96 atoms): 178 to 259 s each on 8 vCPUs (AMD EPYC).", "a search for the guest's forms at a vacancy with the learned potential PET-OMat-S 1.0, which only proposes structures, 2 runs (96 atoms): 149 to 156 s each on 8 vCPUs (AMD EPYC)."]}